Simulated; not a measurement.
{"series": "Diffusion of Cl in place of Al, with one Al vacancy, along grain boundaries of CoAl (CsCl type)", "what_changes": "the boundary", "about": "These values are gathered from the members' own records, and the series may have further members that aren't given here. A pair of members is compared in the methods that have both. The methods disagree on it if two put it in opposite orders, each by more than any stated margin, and it's otherwise too close to tell if one is within that margin. Signs are counted likewise. A percentage is null where the mean size is within the margin. Agreement between methods doesn't show that they're right.", "quantities": [{"quantity": "migration barrier in the easiest direction, in eV", "methods_and_checks": ["Each migration barrier counts from the lowest state in its own cell, so a boundary that binds the mover can have a higher one than the crystal and still carry more. A migration barrier leaves out the cost of forming the defect. Antisites weren't sought beside a guest, while one of the host's own defects stands for any small group that was found with that atom less or more. Too few measurements could be compared to pass or fail our migration barriers in conducting compounds. The mean error of r²SCAN was 1.56 eV for 3 loosely measured activation energies of guests in films of TiN (205% of their size, with all of ours too high). Such measurements disagree widely, and a film may have open gaps between its grains."], "members": [{"member": "Σ3 (112)[1-10] symmetric tilt boundary"}, {"member": "Σ5 (310)[001] symmetric tilt boundary"}, {"member": "Σ9 (221)[1-10] symmetric tilt boundary"}]}, {"quantity": "segregation energy of the lowest state, in eV (negative where it's bound)", "methods_and_checks": ["Each migration barrier counts from the lowest state in its own cell, so a boundary that binds the mover can have a higher one than the crystal and still carry more. A migration barrier leaves out the cost of forming the defect. Antisites weren't sought beside a guest, while one of the host's own defects stands for any small group that was found with that atom less or more. Too few measurements could be compared to pass or fail our migration barriers in conducting compounds. The mean error of r²SCAN was 1.56 eV for 3 loosely measured activation energies of guests in films of TiN (205% of their size, with all of ours too high). Such measurements disagree widely, and a film may have open gaps between its grains. "], "members": [{"member": "Σ3 (112)[1-10] symmetric tilt boundary"}, {"member": "Σ5 (310)[001] symmetric tilt boundary"}, {"member": "Σ9 (221)[1-10] symmetric tilt boundary"}]}, {"quantity": "migration barrier in the easiest direction less the perfect crystal's, in eV", "methods_and_checks": ["Each migration barrier counts from the lowest state in its own cell, so a boundary that binds the mover can have a higher one than the crystal and still carry more. A migration barrier leaves out the cost of forming the defect. Antisites weren't sought beside a guest, while one of the host's own defects stands for any small group that was found with that atom less or more. Too few measurements could be compared to pass or fail our migration barriers in conducting compounds. The mean error of r²SCAN was 1.56 eV for 3 loosely measured activation energies of guests in films of TiN (205% of their size, with all of ours too high). Such measurements disagree widely, and a film may have open gaps between its grains."], "members": [{"member": "Σ3 (112)[1-10] symmetric tilt boundary"}, {"member": "Σ5 (310)[001] symmetric tilt boundary"}, {"member": "Σ9 (221)[1-10] symmetric tilt boundary"}]}, {"quantity": "activation energy of that mover's dilute flux in the easiest direction less the perfect crystal's, in eV (with the segregation energy counted)", "methods_and_checks": ["Each migration barrier counts from the lowest state in its own cell, so a boundary that binds the mover can have a higher one than the crystal and still carry more. A migration barrier leaves out the cost of forming the defect. Antisites weren't sought beside a guest, while one of the host's own defects stands for any small group that was found with that atom less or more. Too few measurements could be compared to pass or fail our migration barriers in conducting compounds. The mean error of r²SCAN was 1.56 eV for 3 loosely measured activation energies of guests in films of TiN (205% of their size, with all of ours too high). Such measurements disagree widely, and a film may have open gaps between its grains. "], "members": [{"member": "Σ3 (112)[1-10] symmetric tilt boundary"}, {"member": "Σ5 (310)[001] symmetric tilt boundary"}, {"member": "Σ9 (221)[1-10] symmetric tilt boundary"}]}]}